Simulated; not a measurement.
{"formula": "CsTcF5", "space_group": "Pmc2_1", "property": "Bader charges", "method": {"name": "r²SCAN, with Bader's analysis of the density", "program": "our DFT code", "known_error": "In our tests on over 100 crystals, our DFT code's and VASP's mean charges of an element differed by 0.01 e in the median, and by about 0.3 e at most, in perchlorates, where our DFT code's match a calculation with all the electrons."}, "notes": ["Sites are numbered by element in the order of the structure's list, and are given only where an element's atoms differ by 0.05 e or more.", "A Bader charge is not an oxidation state: in a salt it's usually smaller, and in an alloy it also counts how the atoms share the space.", "Our own script averages the atoms' charges, and gives any maximum of the density on a bond between two like atoms of a non-metal or metalloid to those atoms.", "The remaining notes are on the crystal's structure and ground state.", "r²SCAN can choose the wrong magnetic order, or give one to a crystal that really has none."], "caution": "The crystal's structure or ground state is in some doubt; see the notes after the results.", "values": {"mean_charges_e": {"Cs": 0.96, "Tc": 2.4, "F": -0.67}, "charges_of_unlike_sites_e": {"F1": -0.68, "F2": -0.69, "F3": -0.68, "F4": -0.67, "F5": -0.64, "F6": -0.7, "F7": -0.66}, "mean_basin_volumes_Å3": {"Cs": 36.1, "Tc": 10.6, "F": 16.1}}, "structure": {"cell": {"a": 5.689, "b": 8.308, "c": 11.002}, "sites": [["Cs", "2a", 0, 0.1076, 0], ["Cs", "2b", 0.5, 0.3367, 0.334], ["Tc", "2a", 0, 0.432, 0.615], ["Tc", "2b", 0.5, 0.1473, 0.7285], ["F", "2a", 0, 0.2531, 0.5052], ["F", "2a", 0, 0.394, 0.2307], ["F", "2b", 0.5, 0.1271, 0.5549], ["F", "2b", 0.5, 0.1802, 0.9006], ["F", "4c", 0.2382, 0.4627, 0.0263], ["F", "4c", 0.2506, 0.3225, 0.7188], ["F", "4c", 0.2616, 0.0108, 0.2429]], "relaxed_in": "r²SCAN", "starting_structure": "a guess, made by putting other elements into another crystal's structure, and relaxing or resizing it with learned potentials"}, "ground_state": {"method": "r²SCAN", "program": "our DFT code", "energy_above_hull_meV_per_atom": 0, "magnetic_order": "antiferromagnetic"}, "notes_on_the_results": {"notes": ["The remaining notes are on the crystal's structure and ground state.", "The crystal's relaxation moved far from the starting structure.", "Learned potentials relaxed some other structures of this formula and put them higher, and DFT didn't calculate them, so one may still be lower.", "Without a U, the gap in r²SCAN of a compound with moments on an open d shell can be several times too narrow."]}, "run_times": {"this_property": ["Our DFT code, r²SCAN single point with Bader charges (28 atoms, 90 k-points, spin-polarised): 2.5 min on 16 vCPUs (Intel Xeon)."]}}